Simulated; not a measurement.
{"series": "Adsorption of compounds of C on Si(111), with one Cl on each top Si atom", "what_changes": "the ligands", "about": "These values are gathered from the members' own records, and the series may have further members that aren't given here. A pair of members is compared in the methods that have both. The methods disagree on it if two put it in opposite orders, each by more than any stated margin, and it's otherwise too close to tell if one is within that margin. Signs are counted likewise. A percentage is null where the mean size is within the margin. Agreement between methods doesn't show that they're right.", "quantities": [{"quantity": "adsorption energy, in eV", "methods_and_checks": ["Plane-wave PAW DFT, with one adsorbate in a periodic slab's cell. A learned potential proposed the poses, r²SCAN+rVV10 relaxed the best, and the other functionals took its lowest structure, which they relaxed again on metals and left as it was elsewhere, so another form may be lower in them. Each value is for the lowest structure found in which the adsorbate stays whole, counted from the clean slab and the free adsorbate, and is negative for binding. A member that reacted in every start, or in effect in its lowest structure, is missing. Reactions weren't searched for and no barrier was calculated, so a member with no remark on a lower product may be only metastable too. Members can also differ in their cell, as each one's coverage shows, and unlike surfaces in their slab's thickness and in how fully they're ended."], "members": [{"member": "CH4", "note": "0.9 per nm²; no bond to the surface; its class is unchecked against measurements", "r²SCAN+rVV10": -0.1, "rev-vdW-DF2": -0.1, "RPBE-D3": -0.11, "HSE06-D3": -0.11, "ωB97M-V": -0.11}, {"member": "CHF3", "note": "0.9 per nm²; no bond to the surface; its class is unchecked against measurements", "r²SCAN+rVV10": -0.17, "rev-vdW-DF2": -0.13, "RPBE-D3": -0.13, "HSE06-D3": -0.14, "ωB97M-V": -0.17}, {"member": "CF4", "note": "0.9 per nm²; no bond to the surface; its class is unchecked against measurements", "r²SCAN+rVV10": -0.16, "rev-vdW-DF2": -0.12, "RPBE-D3": -0.09, "HSE06-D3": -0.11, "ωB97M-V": -0.15}], "agreement": {"margin": 0.05, "all methods": {"on_each_member's_sign": {"agree": 3, "disagree": 0}, "on_each_pair's_order": {"agree": 0, "disagree": 0, "too_close_to_tell": 3}}, "rev-vdW-DF2 against r²SCAN+rVV10": {"on_each_member's_sign": {"agree": 3, "disagree": 0}, "on_each_pair's_order": {"agree": 0, "disagree": 0, "too_close_to_tell": 3}, "mean_difference": 0.0267, "mean_absolute_difference_as_percent_of_the_mean_size": 18.6, "mean_absolute_difference_in_changes_between_members_as_percent_of_their_mean_size": null}, "RPBE-D3 against r²SCAN+rVV10": {"on_each_member's_sign": {"agree": 3, "disagree": 0}, "on_each_pair's_order": {"agree": 0, "disagree": 0, "too_close_to_tell": 3}, "mean_difference": 0.0333, "mean_absolute_difference_as_percent_of_the_mean_size": 27.9, "mean_absolute_difference_in_changes_between_members_as_percent_of_their_mean_size": null}, "HSE06-D3 against r²SCAN+rVV10": {"on_each_member's_sign": {"agree": 3, "disagree": 0}, "on_each_pair's_order": {"agree": 0, "disagree": 0, "too_close_to_tell": 3}, "mean_difference": 0.0233, "mean_absolute_difference_as_percent_of_the_mean_size": 20.9, "mean_absolute_difference_in_changes_between_members_as_percent_of_their_mean_size": null}, "ωB97M-V against r²SCAN+rVV10": {"on_each_member's_sign": {"agree": 3, "disagree": 0}, "on_each_pair's_order": {"agree": 1, "disagree": 0, "too_close_to_tell": 2}, "mean_difference": 0.0, "mean_absolute_difference_as_percent_of_the_mean_size": 4.7, "mean_absolute_difference_in_changes_between_members_as_percent_of_their_mean_size": null}}}]}